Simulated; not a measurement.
{"material": "Fm-3m Ni(100) on Fm-3m CsH(100)", "family": "metals on semiconductors and insulators", "design": {"substrate": "CsH", "film": "Ni", "fit": 1}, "method": "One abrupt interface between two stoichiometric slabs in vacuum, at 0 K, with the film strained to the substrate. Indices are on the axes of each space group's standard setting. Each crystal was relaxed beforehand in r²SCAN+rVV10 in VASP. The learned potential PET-MAD ranked its faces and endings, and with D3 chose the arrangement, and but for magnetic metals and some other magnets set the film's thinning and inner displacements and each slab's far face, which DFT holds as they are. r²SCAN+rVV10 in our DFT code (PAW, 480 eV, dipole correction) relaxed up to 6 Å on each side of the interface, and the same atoms of each slab alone, for up to three pairs of endings. The values are those of the pair with the highest work of separation less the cost of its two cuts, which is the potential's less what the bare slabs gain in DFT. Band edges are those of the unstrained bulk crystals in HSE06, plus any spin–orbit shift from r²SCAN in VASP, lined up by the atoms' potentials in each slab's middle, and followed to the interface along any field there.", "check_against_measurements": {"summary": "The barriers were compared with published measurements on 249 pairs, whatever face was measured and with a pair's two barriers related by its measured gap, and were 0.45 eV off for electrons and 0.53 for holes (root mean square), with the largest misses on wide gaps. Their differences between two substrates under one metal beat predicting none, though for electrons only narrowly without the gaps of over 5 eV, but those between two metals on one substrate didn't: they were 0.44 eV off against 0.38, though 70% of those measured at 0.2 eV or more had the right sign. The works were compared with those of 62 pairs, mostly from liquid drops on ceramics or glass and then raised by 28% (the median by which the solid metals' calculated surface energies exceed their liquids' measured surface tensions), and were 0.76 J/m² too high on average, most of all on nitrides, SiC and diamond, and their differences were worse than predicting none (1.04 against 0.54 J/m²). The dipole is unchecked. Where two metals' barriers were calculated to differ by 0.65 eV or more, the measured difference was typically a third of that, so a ranking of metals is the calculation's, and may not hold in real contacts. The 25 electron barriers that were calculated at 0.6 eV or less, with 1.5 eV or more for holes, were 0.5 eV too low on average. About a fifth of the library was added after this comparison: most of its magnets, ordered alloys and semimetals, every crystal of over 24 atoms, and those with Pr, Nd or a noble gas. Eleven electron barriers with those metals, seven of them Cr's, were then 0.77 eV off, or 0.43 without Cr on BN, which was 2.2 eV too low. Three more were stopped unfinished.", "properties": {"electron barrier": {"bar": "missed, with an error in a change of substrate of 0.63 eV, against a bar of 0.40 and 1.31 for predicting no change", "least_change_taken_as_resolved": "0.65 eV"}, "hole barrier": {"bar": "missed, with an error in a change of substrate of 0.80 eV, against a bar of 0.40 and 1.71 for predicting no change", "least_change_taken_as_resolved": "0.8 eV"}}, "failed": {"a barrier's change between two metals on one substrate": "an error of 0.44 eV, against a bar of 0.40 and 0.38 for predicting no change", "work of separation": "an error in a change of 1.04 J/m², against a bar of 0.45 and 0.54 for predicting no change"}}, "known_limit": "Against measurements of liquid metals on crystals with a gap, this method's works of separation did worse than predicting no change. They are those of ideal, clean faces, and can be many times the measured ones, above all on diamond, SiC and nitrides. Our DFT code often warns that a k-mesh, which is shifted off Γ, lacks the crystal's symmetry. For 107 bulk crystals with that warning, the HSE06 gaps were within 0.1 eV of VASP's. Its effect on the slabs is untested.", "warnings": ["Nothing tests how far the two crystals would react in time, or whether this interface could be grown. Other faces, endings or oxygen contents can give very different values."], "caution": "Some of these results are doubtful; see the notes after them.", "substrate": {"formula": "CsH", "space_group": "Fm-3m", "lattice_lengths_A": [6.315, 6.315, 6.315], "face": "(100)", "cells_in_the_ending": 1, "outer_planes_before_relaxing": "CsH, CsH at 3.2 Å", "on_the_relaxed_bare_face": "each element's outermost atom lies at a depth of 0.0 Å for Cs and 0.1 Å for H", "hse06_gap_eV": 3.22, "r2scan_rvv10_gap_without_spin_orbit_coupling_eV": 2.56, "spin_orbit_coupling_included": true, "bare_ionisation_energy_eV": 3.61, "bare_electron_affinity_eV": 0.39}, "film": {"formula": "Ni", "space_group": "Fm-3m", "lattice_lengths_A": [3.469, 3.469, 3.469], "face": "(100)", "cells_in_the_ending": 1, "outer_planes_before_relaxing": "Ni, Ni at 1.7 Å", "note": "The lattice lengths are the unstrained crystal's, and the bare levels the strained film's.", "bare_work_function_eV": 5.03}, "fit": "13 cells of Ni(100) on 4 of CsH(100), with [05-1] along [011], in 79.8 Å² and 139 atoms; the film is strained by +1.0% and +1.0% in the plane and −1.1% along its normal", "values": {"electron_barrier_eV": 0.11, "hole_barrier_eV": 3.11, "work_of_separation_J_per_m2": 1.29, "shortest_distance_across_A": 1.65, "interface_dipole_eV": 4.53}, "standard_errors": {"electron_barrier_eV": 0.2, "hole_barrier_eV": 0.2, "interface_dipole_eV": 0.2}, "definitions": {"electron_barrier_eV": "The substrate's conduction edge less the Fermi level.", "hole_barrier_eV": "The Fermi level less the substrate's valence edge.", "work_of_separation_J_per_m2": "The energy to part the interface into two relaxed slabs, with the film still strained.", "shortest_distance_across_A": "The shortest distance between an atom of the substrate and one of the film.", "interface_dipole_eV": "How far joining raises the film's levels against the substrate's, from where a common vacuum level puts them.", "standard_errors": "Rough allowances for tied endings, a field in a slab, charge in r²SCAN's bands or a semimetal's gap on the k-mesh. They aren't statistical, and leave out the method's own error."}, "search": ["the learned potential PET-MAD, with D3's dispersion, relaxed 32 placings, and has a work of separation of 1.56 J/m² for this one", "CsH ends, before relaxing and in one cell of its face, in CsH, CsH at 3.2 Å", "in the search, ferromagnetic Ni kept its bulk's structure throughout"], "other_endings": [], "bonding": "shortest distance across 1.65 Å (Ni–H, the film's atom first); contacts within 1.17 times their covalent radii and 0.7 Å of both atoms' shortest: Ni–H 10.0 per nm² at 1.65–1.67 Å, Ni–Cs 5.0 per nm² at 2.85–3.00 Å", "structure": {"cell_A": [[8.93, 0.0, 0.0], [0.0, 8.93, 0.0], [0.0, 0.0, 43.2]], "symbols": "Cs H Cs H Cs H Cs H Cs H Cs H Cs H Cs H Cs H Cs H Cs H Cs H Cs H Cs H Cs H Cs H Cs H Cs H Cs H Cs H Cs H Cs H Cs H Cs H Ni Ni Ni Ni Ni Ni Ni Ni Ni Ni Ni Ni Ni Ni Ni Ni Ni Ni Ni Ni Ni Ni Ni Ni Ni Ni Ni Ni Ni Ni Ni Ni Ni Ni Ni Ni Ni Ni Ni Ni Ni Ni Ni Ni Ni Ni Ni Ni Ni Ni Ni Ni Ni Ni Ni Ni Ni Ni Ni Ni Ni Ni Ni Ni Ni Ni Ni Ni Ni Ni Ni Ni Ni Ni Ni Ni Ni Ni Ni Ni Ni Ni Ni Ni Ni Ni Ni Ni Ni Ni Ni", "substrate_atoms": 48, "positions_from_the_learned_potential_A": [[2.23, 2.23, 7.06], [8.93, 4.46, 7.13], [0.01, 0.01, 10.22], [2.22, 2.23, 10.2], [2.23, 2.23, 13.38], [0.0, 0.0, 13.38], [0.0, 0.0, 16.54], [2.23, 2.23, 16.54], [2.25, 2.22, 19.55], [0.0, 8.92, 19.87], [0.02, 1.02, 23.1], [2.95, 1.32, 24.78], [2.23, 6.7, 7.06], [8.93, 8.92, 7.13], [0.01, 4.47, 10.22], [2.22, 6.7, 10.2], [2.23, 6.7, 13.38], [-0.0, 4.47, 13.38], [-0.0, 4.47, 16.54], [2.23, 6.7, 16.54], [2.23, 6.7, 19.56], [8.93, 4.44, 19.87], [8.89, 5.45, 23.09], [2.03, 6.68, 24.81], [6.7, 2.23, 7.06], [4.46, 4.46, 7.13], [4.48, 0.01, 10.22], [6.69, 2.23, 10.2], [6.7, 2.23, 13.38], [4.47, -0.0, 13.38], [4.47, -0.0, 16.54], [6.7, 2.23, 16.54], [6.7, 2.22, 19.56], [4.47, 0.01, 19.88], [4.48, 7.9, 23.09], [6.46, 1.96, 24.79], [6.7, 6.7, 7.06], [4.46, 8.92, 7.13], [4.48, 4.47, 10.22], [6.69, 6.7, 10.2], [6.7, 6.7, 13.38], [4.47, 4.47, 13.38], [4.47, 4.47, 16.54], [6.7, 6.7, 16.54], [6.71, 6.7, 19.55], [4.46, 4.48, 19.86], [4.46, 3.47, 23.08], [7.12, 7.49, 24.78], [2.24, 0.31, 36.14], [1.9, 2.03, 34.42], [2.24, 0.31, 32.7], [1.9, 2.03, 30.99], [2.24, 0.31, 29.27], [1.9, 2.03, 27.56], [2.24, 0.31, 25.84], [5.68, 0.99, 36.14], [5.33, 2.71, 34.42], [5.68, 0.99, 32.7], [5.33, 2.71, 30.99], [5.68, 0.99, 29.27], [5.33, 2.71, 27.56], [5.68, 0.99, 25.84], [3.62, 2.37, 36.14], [3.27, 4.09, 34.42], [3.62, 2.37, 32.7], [3.27, 4.09, 30.99], [3.62, 2.37, 29.27], [3.27, 4.09, 27.56], [3.62, 2.37, 25.84], [0.18, 1.68, 36.14], [8.77, 3.4, 34.42], [0.18, 1.68, 32.7], [8.77, 3.4, 30.99], [0.18, 1.68, 29.27], [8.77, 3.4, 27.56], [0.18, 1.68, 25.84], [7.05, 3.06, 36.14], [6.71, 4.77, 34.42], [7.05, 3.06, 32.7], [6.71, 4.77, 30.99], [7.05, 3.06, 29.27], [6.71, 4.77, 27.56], [7.05, 3.06, 25.84], [4.99, 4.43, 36.14], [4.65, 6.15, 34.42], [4.99, 4.43, 32.7], [4.65, 6.15, 30.99], [4.99, 4.43, 29.27], [4.65, 6.15, 27.56], [4.99, 4.43, 25.84], [2.93, 5.8, 36.14], [2.59, 7.52, 34.42], [2.93, 5.8, 32.7], [2.59, 7.52, 30.99], [2.93, 5.8, 29.27], [2.59, 7.52, 27.56], [2.93, 5.8, 25.84], [1.56, 3.74, 36.14], [1.21, 5.46, 34.42], [1.56, 3.74, 32.7], [1.21, 5.46, 30.99], [1.56, 3.74, 29.27], [1.21, 5.46, 27.56], [1.56, 3.74, 25.84], [8.42, 5.12, 36.14], [8.08, 6.83, 34.42], [8.42, 5.12, 32.7], [8.08, 6.83, 30.99], [8.42, 5.12, 29.27], [8.08, 6.83, 27.56], [8.42, 5.12, 25.84], [6.36, 6.49, 36.14], [6.02, 8.21, 34.42], [6.36, 6.49, 32.7], [6.02, 8.21, 30.99], [6.36, 6.49, 29.27], [6.02, 8.21, 27.56], [6.36, 6.49, 25.84], [4.3, 7.86, 36.14], [3.96, 0.65, 34.42], [4.3, 7.86, 32.7], [3.96, 0.65, 30.99], [4.3, 7.86, 29.27], [3.96, 0.65, 27.56], [4.3, 7.86, 25.84], [0.87, 7.18, 36.14], [0.52, 8.89, 34.42], [0.87, 7.18, 32.7], [0.52, 8.89, 30.99], [0.87, 7.18, 29.27], [0.52, 8.89, 27.56], [0.87, 7.18, 25.84], [7.74, 8.55, 36.14], [7.39, 1.34, 34.42], [7.74, 8.55, 32.7], [7.39, 1.34, 30.99], [7.74, 8.55, 29.27], [7.39, 1.34, 27.56], [7.74, 8.55, 25.84]], "relaxed_positions_A": [[2.23, 2.23, 7.06], [8.93, 4.46, 7.13], [0.01, 0.01, 10.22], [2.22, 2.23, 10.2], [2.23, 2.23, 13.38], [0.0, 0.0, 13.38], [0.0, 0.0, 16.54], [2.23, 2.23, 16.54], [2.24, 2.23, 19.64], [0.0, 8.92, 19.71], [0.03, 0.97, 23.13], [2.93, 1.33, 24.71], [2.23, 6.7, 7.06], [8.93, 8.92, 7.13], [0.01, 4.47, 10.22], [2.22, 6.7, 10.2], [2.23, 6.7, 13.38], [0.0, 4.47, 13.38], [0.0, 4.47, 16.54], [2.23, 6.7, 16.54], [2.23, 6.7, 19.66], [8.93, 4.45, 19.71], [8.82, 5.43, 23.11], [2.03, 6.66, 24.72], [6.7, 2.23, 7.06], [4.46, 4.46, 7.13], [4.48, 0.01, 10.22], [6.69, 2.23, 10.2], [6.7, 2.23, 13.38], [4.47, 0.0, 13.38], [4.47, 0.0, 16.54], [6.7, 2.23, 16.54], [6.7, 2.23, 19.65], [4.46, 0.0, 19.71], [4.47, 8.0, 23.14], [6.44, 1.97, 24.71], [6.7, 6.7, 7.06], [4.46, 8.92, 7.13], [4.48, 4.47, 10.22], [6.69, 6.7, 10.2], [6.7, 6.7, 13.38], [4.47, 4.47, 13.38], [4.47, 4.47, 16.54], [6.7, 6.7, 16.54], [6.7, 6.7, 19.64], [4.47, 4.48, 19.69], [4.46, 3.55, 23.1], [7.1, 7.5, 24.71], [2.25, 0.3, 36.13], [1.9, 2.02, 34.41], [2.25, 0.3, 32.7], [1.9, 2.02, 30.98], [2.24, 0.31, 29.27], [1.9, 2.02, 27.57], [2.26, 0.33, 25.84], [5.68, 0.99, 36.13], [5.34, 2.71, 34.41], [5.68, 0.99, 32.7], [5.34, 2.71, 30.98], [5.68, 1.0, 29.27], [5.33, 2.71, 27.53], [5.69, 1.01, 25.83], [3.62, 2.37, 36.13], [3.28, 4.08, 34.41], [3.62, 2.37, 32.7], [3.28, 4.08, 30.98], [3.62, 2.37, 29.27], [3.27, 4.08, 27.53], [3.58, 2.36, 25.85], [0.18, 1.68, 36.13], [8.77, 3.4, 34.41], [0.18, 1.68, 32.7], [8.77, 3.4, 30.98], [0.18, 1.67, 29.27], [8.76, 3.39, 27.58], [0.19, 1.69, 25.97], [7.05, 3.05, 36.13], [6.71, 4.77, 34.41], [7.05, 3.05, 32.7], [6.71, 4.77, 30.98], [7.04, 3.05, 29.27], [6.7, 4.77, 27.55], [7.05, 3.05, 25.81], [4.99, 4.43, 36.13], [4.65, 6.14, 34.41], [4.99, 4.43, 32.7], [4.65, 6.14, 30.98], [4.99, 4.42, 29.27], [4.65, 6.14, 27.56], [4.99, 4.46, 25.91], [2.93, 5.8, 36.13], [2.59, 7.52, 34.41], [2.93, 5.8, 32.7], [2.59, 7.52, 30.98], [2.93, 5.8, 29.27], [2.58, 7.52, 27.56], [2.94, 5.81, 25.81], [1.56, 3.74, 36.13], [1.22, 5.46, 34.41], [1.56, 3.74, 32.7], [1.22, 5.46, 30.98], [1.56, 3.74, 29.28], [1.23, 5.46, 27.55], [1.53, 3.73, 25.89], [8.43, 5.11, 36.13], [8.08, 6.83, 34.41], [8.43, 5.11, 32.7], [8.08, 6.83, 30.98], [8.43, 5.11, 29.27], [8.1, 6.83, 27.54], [8.42, 5.08, 25.96], [6.37, 6.49, 36.13], [6.02, 8.2, 34.41], [6.37, 6.49, 32.7], [6.02, 8.2, 30.98], [6.37, 6.49, 29.27], [6.04, 8.21, 27.55], [6.38, 6.49, 25.82], [4.31, 7.86, 36.13], [3.96, 0.65, 34.41], [4.31, 7.86, 32.7], [3.96, 0.65, 30.98], [4.31, 7.86, 29.27], [3.98, 0.66, 27.56], [4.32, 7.86, 25.99], [0.87, 7.17, 36.13], [0.53, 8.89, 34.41], [0.87, 7.17, 32.7], [0.53, 8.89, 30.98], [0.87, 7.17, 29.27], [0.53, 8.87, 27.53], [0.91, 7.17, 25.83], [7.74, 8.55, 36.13], [7.4, 1.33, 34.41], [7.74, 8.55, 32.7], [7.4, 1.33, 30.98], [7.74, 8.54, 29.27], [7.39, 1.32, 27.54], [7.75, 8.51, 25.83]], "largest_force_eV_per_A": 0.06}, "notes_on_the_results": {"warnings": ["The Fermi level has reached r²SCAN's own conduction band, whose carriers hold it back, so the barriers are less sure. The edges are read just behind the relaxed atoms.", "The joined cell has rearranged, moving an atom of H in CsH by 2.2 Å, and another search could end elsewhere.", "The crystals have begun to react or mix, and the values include that. These atoms have lost at least half of their shortest bonds to their own crystal, and are bonded to the other: 1 H of CsH (from Cs to Ni)."]}, "run_times": ["structure search with the learned potential PET-MAD and D3 (139 atoms): 296 s on 16 vCPUs (AMD EPYC).", "r²SCAN+rVV10 potentials and edges of a bulk crystal in our DFT code (2 atoms): 3 s on 16 vCPUs (AMD EPYC).", "HSE06 band edges of a bulk crystal in our DFT code (2 atoms): 4 s on 16 vCPUs (AMD EPYC).", "r²SCAN+rVV10 relaxation of a slab in our DFT code, 3 runs (48 to 139 atoms): 34 to 1,285 s each on 16 vCPUs (Intel Xeon).", "r²SCAN+rVV10 single point of a slab in our DFT code (139 atoms): 648 s on 60 vCPUs (Intel Xeon).", "r²SCAN+rVV10 single point of a slab in our DFT code, 2 runs (48 to 91 atoms): 36 to 85 s each on 16 vCPUs (Intel Xeon)."]}